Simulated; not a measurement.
{"title": "Ordered monolayers of R–PO(OH)₂ (R = pentafluorophenyl) on bare Al(111)", "method": "Plane-wave PAW DFT in VASP 6.6.1, at 0 K with no vibrations. rev-vdW-DF2 relaxed the structures, and r²SCAN+rVV10, optB88-vdW and BEEF-vdW are single points on those. The three vdW-DFs use VASP's recommended PAW datasets at 500 eV, and r²SCAN+rVV10 harder ones at 600 eV. The single points have real-space projectors, a dipole correction and on a metal a finer mesh of k-points than the relaxations. Smearing is Gaussian, of 0.15 eV on a metal and otherwise 0.03, and energies are extrapolated to none. At each density, rigid molecules with extended chains were packed from random starts, the learned potential PET-MAD-S with D3 relaxed and varied the best of those, and DFT relaxed the lowest few. The free molecule is the lowest of up to four conformers, with its chain extended. A second search on the potential began from the lowest arrangements of the heads and their protons that it had found with ethyl tails.", "known_errors": "This kind of calculation missed our marks against measured monolayers, each of which was compared at its measured density, or else at the one with the lowest energy per molecule. For 33 layers the change of work function was off by 0.5 to 0.6 eV (69 to 87%, by the functional), mostly too negative, which is about as poor as guessing one value. Only 8 of those were measured from a clean face, and there rev-vdW-DF2 was off by 0.4 eV (56%). The tilts of 22 were off by 23° (109%), mostly too large. The thicknesses of 13 were off by 18%, and the densities of 18 by 19%, both mostly too small. The energies are unchecked. A second, harder search of 55 random layers found a packing over 0.1 eV lower for 3 of them, by up to 0.3 eV (16%). It moved their changes of work function, which depend strongly on the packing, by about 0.14 eV (12%) on average, and by up to 1.6 eV. Finer k-points moved 16 layers' energies by at most 0.02 eV (0.3% on average). The layer is a perfect crystal with at most three molecules in its cell, on a flat face. So small a cell can space the heads unevenly, which overstates a layer's crowding. A real layer has disordered chains, domains and pinholes, and may rebuild the face, as thiolates do on Cu, Ag and Au by binding adatoms. The search started from the stated form of the head, with acidic protons free to move, so another form may be lower. No barrier to forming the layer, or to its falling apart, was calculated. The energies leave out the entropy that a gas loses on binding, and any solvent, so they don't by themselves say which density forms. ", "face": {"name": "bare Al(111)", "made": "The slab was cut from the bulk crystal, with 4 atomic layers. The lowest 2 are held at the bulk's places. It keeps the lattice constants of r²SCAN+rVV10, and was relaxed again in each layer's own cell.", "known_error": "This slab is thin: in single points with six more planes, three layers bound 0.05 to 0.14 eV (3 to 4%) more weakly, and their changes of work function were up to 0.1 eV (8%) more negative."}, "molecule": {"formula": "C₆H₂F₅O₃P", "smiles": "OP(=O)(O)c1c(F)c(F)c(F)c(F)c1F", "R": "pentafluorophenyl"}, "equation": "R–PO(OH)₂ → RPO₃H* + ½ H₂", "notation": "* marks what is on the face, and a negative energy is downhill from the clean face and the gas. A tilt is from the face's normal, and the thickness runs from the clean face's highest atom to each molecule's highest, both other than H, and is averaged over the cell's molecules. The change of work function is that of the vacuum level over the face, against that under the slab.", "layers": [{"molecules_per_nm²": 4.15, "area_per_molecule_Å²": 24.1, "molecules_in_the_cell": 2, "k_points": "4×9", "energy_of_the_equation_per_molecule_eV": {"rev-vdW-DF2": -2.79, "r²SCAN+rVV10": -2.89, "optB88-vdW": -3.18, "BEEF-vdW": -2.46}, "energy_per_area_in_rev-vdW-DF2_eV_per_nm²": -11.6, "change_of_work_function_eV": {"rev-vdW-DF2": -0.24, "r²SCAN+rVV10": -0.43, "optB88-vdW": -0.17, "BEEF-vdW": -0.13}, "work_function_of_the_clean_slab_eV": {"rev-vdW-DF2": 4.23, "r²SCAN+rVV10": 4.15, "optB88-vdW": 4.21, "BEEF-vdW": 4.27}, "tilt_of_each_tail_degrees": [27, 11], "thickness_Å": 8.5, "each_molecule's_bonds_to_the_face_Å": ["O–Al 1.91, O–Al 2.00", "O–Al 1.93, O–Al 2.01"], "packings_relaxed_with_the_potential": 239, "DFT's_other_packings_above_it_eV_per_molecule": [0.1, 0.14, 0.16, 0.17]}, {"molecules_per_nm²": 3.63, "area_per_molecule_Å²": 27.6, "molecules_in_the_cell": 2, "k_points": "4×8", "energy_of_the_equation_per_molecule_eV": {"rev-vdW-DF2": -2.81, "r²SCAN+rVV10": -2.87, "optB88-vdW": -3.19, "BEEF-vdW": -2.57}, "energy_per_area_in_rev-vdW-DF2_eV_per_nm²": -10.2, "change_of_work_function_eV": {"rev-vdW-DF2": -0.22, "r²SCAN+rVV10": -0.4, "optB88-vdW": -0.16, "BEEF-vdW": -0.13}, "work_function_of_the_clean_slab_eV": {"rev-vdW-DF2": 4.24, "r²SCAN+rVV10": 4.16, "optB88-vdW": 4.21, "BEEF-vdW": 4.28}, "tilt_of_each_tail_degrees": [37, 29], "thickness_Å": 8.1, "each_molecule's_bonds_to_the_face_Å": ["O–Al 1.90, O–Al 1.96", "O–Al 1.91, O–Al 2.01"], "packings_relaxed_with_the_potential": 239, "DFT's_other_packings_above_it_eV_per_molecule": [0.03, 0.07, 0.09]}, {"molecules_per_nm²": 2.9, "area_per_molecule_Å²": 34.4, "molecules_in_the_cell": 1, "k_points": "6×9", "energy_of_the_equation_per_molecule_eV": {"rev-vdW-DF2": -2.7, "r²SCAN+rVV10": -2.69, "optB88-vdW": -3.04, "BEEF-vdW": -2.52}, "energy_per_area_in_rev-vdW-DF2_eV_per_nm²": -7.8, "change_of_work_function_eV": {"rev-vdW-DF2": -0.34, "r²SCAN+rVV10": -0.46, "optB88-vdW": -0.3, "BEEF-vdW": -0.26}, "work_function_of_the_clean_slab_eV": {"rev-vdW-DF2": 4.22, "r²SCAN+rVV10": 4.14, "optB88-vdW": 4.2, "BEEF-vdW": 4.26}, "tilt_of_each_tail_degrees": [41], "thickness_Å": 7.7, "each_molecule's_bonds_to_the_face_Å": ["O–Al 1.91, O–Al 1.96"], "packings_relaxed_with_the_potential": 205, "DFT's_other_packings_above_it_eV_per_molecule": [0.0, 0.09]}], "between_the_densities": {"molecules_per_nm²_with_the_lowest_energy_per_molecule": {"rev-vdW-DF2": 3.63, "r²SCAN+rVV10": 4.15, "optB88-vdW": 3.63, "BEEF-vdW": 3.63}, "one_density_is_within_0.05_eV_of_the_lowest_in_every_method": true, "energy_of_each_added_molecule_eV": {"from 2.90 to 3.63 per nm²": {"rev-vdW-DF2": -3.3, "r²SCAN+rVV10": -3.6, "optB88-vdW": -3.8, "BEEF-vdW": -2.8}, "from 3.63 to 4.15 per nm²": {"rev-vdW-DF2": -2.6, "r²SCAN+rVV10": -3.1, "optB88-vdW": -3.1, "BEEF-vdW": -1.6}}, "note": "An added molecule's energy is a small difference between two layers, which magnifies their errors several times."}, "structure_of_one_layer": {"molecules_per_nm²": 3.63, "cell_Å": [[-2.82, 9.77, 0.0], [-5.641, 0.0, 0.0], [0.0, 0.0, 36.0]], "atoms_Å": ["Al -7.05 8.96 1.00 held", "Al -5.64 8.14 3.30 held", "Al -4.27 7.33 5.64", "Al -2.83 6.50 7.90", "Al -5.64 1.63 1.00 held", "Al -4.23 0.81 3.30 held", "Al -2.86 -0.00 5.61", "Al -4.36 8.94 7.92", "Al -1.41 4.07 1.00 held", "Al -5.64 3.26 3.30 held", "Al -4.27 2.47 5.64", "Al -2.96 1.59 7.90", "Al -2.82 6.51 1.00 held", "Al -7.05 5.70 3.30 held", "Al -5.62 4.93 5.67", "Al -4.19 4.04 8.34", "Al -4.23 8.96 1.00 held", "Al -2.82 8.14 3.30 held", "Al -7.05 7.35 5.66", "Al -5.67 6.52 8.36", "Al -2.82 1.63 1.00 held", "Al -1.41 0.81 3.30 held", "Al 0.02 0.01 5.69", "Al -7.15 8.92 8.53", "Al -4.23 4.07 1.00 held", "Al -2.82 3.26 3.30 held", "Al -1.40 2.43 5.64", "Al -5.80 1.63 8.23", "Al -5.64 6.51 1.00 held", "Al -4.23 5.70 3.30 held", "Al -2.83 4.87 5.63", "Al -1.41 4.07 7.93", "O -4.59 -0.62 10.46", "P -4.98 0.76 11.02", "O -5.91 1.57 10.12", "O -3.69 1.59 11.38", "C -5.88 0.50 12.57", "C -5.60 1.11 13.80", "F -4.51 1.90 13.96", "C -6.42 0.95 14.92", "F -6.12 1.57 16.07", "C -7.56 0.15 14.83", "F -8.37 0.00 15.89", "C -7.87 -0.48 13.63", "F -8.97 -1.25 13.54", "C -7.04 -0.29 12.53", "F -7.38 -0.91 11.37", "H -3.75 2.55 11.10", "O -4.15 4.14 10.35", "P -4.43 5.51 11.01", "O -5.44 6.36 10.26", "O -3.04 6.24 11.23", "C -5.10 5.22 12.66", "C -4.60 5.76 13.85", "F -3.48 6.52 13.87", "C -5.24 5.57 15.07", "F -4.72 6.12 16.19", "C -6.41 4.83 15.14", "F -7.05 4.65 16.31", "C -6.94 4.28 13.97", "F -8.08 3.56 14.02", "C -6.29 4.47 12.76", "F -6.84 3.92 11.66", "H -2.97 7.19 10.98"]}, "run_times": ["rev-vdW-DF2 relaxation of a molecule in VASP, with the learned potential PET-MAD-S choosing the steps, 3 runs (17 atoms): 539 to 805 s each on 32 vCPUs (AMD EPYC).", "single points of a molecule in VASP, in rev-vdW-DF2, optB88-vdW, BEEF-vdW (17 atoms): 425 s on 32 vCPUs (AMD EPYC).", "single points of a molecule in VASP, in r²SCAN+rVV10 (17 atoms): 292 s on 32 vCPUs (AMD EPYC).", "rev-vdW-DF2 relaxation of a molecule in VASP, with the learned potential PET-MAD-S choosing the steps (2 atoms): 160 s on 8 vCPUs (AMD EPYC).", "single points of a molecule in VASP, in rev-vdW-DF2, optB88-vdW, BEEF-vdW (2 atoms): 206 s on 8 vCPUs (AMD EPYC).", "single points of a molecule in VASP, in r²SCAN+rVV10 (2 atoms): 183 s on 8 vCPUs (AMD EPYC).", "search over packings with the learned potential PET-MAD-S and D3, 12 runs (52 to 64 atoms): 302 to 409 s each on 32 vCPUs (AMD EPYC, Intel Xeon).", "rev-vdW-DF2 relaxation in VASP, with the learned potential PET-MAD-S choosing the steps, 9 runs (60 to 64 atoms): 641 to 3,439 s each on 32 vCPUs (AMD EPYC, Intel Xeon).", "rev-vdW-DF2 relaxation in VASP, with the learned potential PET-MAD-S choosing the steps, 12 runs (20 to 36 atoms): 410 to 2,382 s each on 16 vCPUs (AMD EPYC, Intel Xeon).", "single points in VASP, in rev-vdW-DF2, optB88-vdW, BEEF-vdW, 5 runs (60 to 64 atoms): 1,313 to 2,119 s each on 32 vCPUs (AMD EPYC, Intel Xeon).", "single points in VASP, in rev-vdW-DF2, optB88-vdW, BEEF-vdW, 7 runs (20 to 36 atoms): 625 to 1,342 s each on 16 vCPUs (AMD EPYC, Intel Xeon).", "single points in VASP, in r²SCAN+rVV10, 6 runs (20 to 64 atoms): 591 to 3,145 s each on 32 vCPUs (AMD EPYC, Intel Xeon).", "single points in VASP, in rev-vdW-DF2, with spin, 2 runs (60 to 64 atoms): 482 to 653 s each on 32 vCPUs (AMD EPYC).", "search over packings with the learned potential PET-MAD-S and D3, 6 runs (32 to 36 atoms): 140 to 394 s each on 16 vCPUs (AMD EPYC, Intel Xeon).", "single points in VASP, in rev-vdW-DF2, with spin (36 atoms): 610 s on 16 vCPUs (AMD EPYC)."]}